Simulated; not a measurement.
{"material": "Pnma Ni₂Ge(101) on P-3m1 BaMg₂P₂(0001)", "family": "metals on semiconductors and insulators", "design": {"substrate": "BaMg2P2", "film": "Ni2Ge", "fit": 1}, "method": "One abrupt interface between two stoichiometric slabs in vacuum, at 0 K, with the film strained to the substrate. Indices are on the axes of each space group's standard setting. Each crystal was relaxed beforehand in r²SCAN+rVV10 in VASP. The learned potential PET-MAD ranked its faces and endings, and with D3 chose the arrangement, and but for magnetic metals and some other magnets set the film's thinning and inner displacements and each slab's far face, which DFT holds as they are. r²SCAN+rVV10 in our DFT code (PAW, 480 eV, dipole correction) relaxed up to 6 Å on each side of the interface, and the same atoms of each slab alone, for up to three pairs of endings. The values are those of the pair with the highest work of separation less the cost of its two cuts, which is the potential's less what the bare slabs gain in DFT. Band edges are those of the unstrained bulk crystals in HSE06, plus any spin–orbit shift from r²SCAN in VASP, lined up by the atoms' potentials in each slab's middle, and followed to the interface along any field there.", "check_against_measurements": {"summary": "The barriers were compared with published measurements on 249 pairs, whatever face was measured and with a pair's two barriers related by its measured gap, and were 0.45 eV off for electrons and 0.53 for holes (root mean square), with the largest misses on wide gaps. Their differences between two substrates under one metal beat predicting none, though for electrons only narrowly without the gaps of over 5 eV, but those between two metals on one substrate didn't: they were 0.44 eV off against 0.38, though 70% of those measured at 0.2 eV or more had the right sign. The works were compared with those of 62 pairs, mostly from liquid drops on ceramics or glass and then raised by 28% (the median by which the solid metals' calculated surface energies exceed their liquids' measured surface tensions), and were 0.76 J/m² too high on average, most of all on nitrides, SiC and diamond, and their differences were worse than predicting none (1.04 against 0.54 J/m²). The dipole is unchecked. Where two metals' barriers were calculated to differ by 0.65 eV or more, the measured difference was typically a third of that, so a ranking of metals is the calculation's, and may not hold in real contacts. The 25 electron barriers that were calculated at 0.6 eV or less, with 1.5 eV or more for holes, were 0.5 eV too low on average. About a fifth of the library was added after this comparison: most of its magnets, ordered alloys and semimetals, every crystal of over 24 atoms, and those with Pr, Nd or a noble gas. Eleven electron barriers with those metals, seven of them Cr's, were then 0.77 eV off, or 0.43 without Cr on BN, which was 2.2 eV too low. Three more were stopped unfinished.", "properties": {"electron barrier": {"bar": "missed, with an error in a change of substrate of 0.63 eV, against a bar of 0.40 and 1.31 for predicting no change", "least_change_taken_as_resolved": "0.65 eV"}, "hole barrier": {"bar": "missed, with an error in a change of substrate of 0.80 eV, against a bar of 0.40 and 1.71 for predicting no change", "least_change_taken_as_resolved": "0.8 eV"}}, "failed": {"a barrier's change between two metals on one substrate": "an error of 0.44 eV, against a bar of 0.40 and 0.38 for predicting no change", "work of separation": "an error in a change of 1.04 J/m², against a bar of 0.45 and 0.54 for predicting no change"}}, "known_limit": "Against measurements of liquid metals on crystals with a gap, this method's works of separation did worse than predicting no change. They are those of ideal, clean faces, and can be many times the measured ones, above all on diamond, SiC and nitrides.", "warnings": ["Nothing tests how far the two crystals would react in time, or whether this interface could be grown. Other faces, endings or oxygen contents can give very different values."], "caution": "Some of these results are doubtful; see the notes after them.", "substrate": {"formula": "BaMg2P2", "space_group": "P-3m1", "lattice_lengths_A": [4.35, 4.35, 7.578], "face": "(0001)", "cells_in_the_ending": 1, "outer_planes_before_relaxing": "Mg, P at 0.8 Å, Ba at 2.9 Å", "on_the_relaxed_bare_face": "each element's outermost atom lies at a depth of 0.0 Å for Mg, 0.6 Å for P and 2.7 Å for Ba", "hse06_gap_eV": 1.76, "r2scan_rvv10_gap_without_spin_orbit_coupling_eV": 1.44, "spin_orbit_coupling_included": true, "bare_ionisation_energy_eV": 4.39, "bare_electron_affinity_eV": 2.63}, "film": {"formula": "Ni2Ge", "space_group": "Pnma", "lattice_lengths_A": [5.055, 3.787, 7.165], "face": "(101)", "cells_in_the_ending": 1, "outer_planes_before_relaxing": "NiGe, Ni₂Ge at 0.8 Å, Ni at 1.2 Å, NiGe at 2.3 Å", "on_the_relaxed_bare_face": "each element's outermost atom lies at a depth of 0.0 Å for Ge and 0.4 Å for Ni", "note": "The lattice lengths are the unstrained crystal's, and the bare levels the strained film's.", "bare_work_function_eV": 4.92}, "fit": "2 cells of Ni₂Ge(101) on 4 of BaMg₂P₂(0001), with [010] along [1-100], in 65.6 Å² and 132 atoms; the film is strained by −0.5% and −0.8% in the plane and +0.9% along its normal", "values": {"electron_barrier_eV": 0.59, "hole_barrier_eV": 1.17, "work_of_separation_J_per_m2": 1.5, "shortest_distance_across_A": 2.23, "interface_dipole_eV": 1.7}, "standard_errors": {"work_of_separation_J_per_m2": 0.07, "electron_barrier_eV": 0.04, "hole_barrier_eV": 0.04, "interface_dipole_eV": 0.02}, "definitions": {"electron_barrier_eV": "The substrate's conduction edge less the Fermi level.", "hole_barrier_eV": "The Fermi level less the substrate's valence edge.", "work_of_separation_J_per_m2": "The energy to part the interface into two relaxed slabs, with the film still strained.", "shortest_distance_across_A": "The shortest distance between an atom of the substrate and one of the film.", "interface_dipole_eV": "How far joining raises the film's levels against the substrate's, from where a common vacuum level puts them.", "standard_errors": "Rough allowances for tied endings, a field in a slab, charge in r²SCAN's bands or a semimetal's gap on the k-mesh. They aren't statistical, and leave out the method's own error."}, "search": ["the learned potential PET-MAD, with D3's dispersion, relaxed 32 placings of 2 pairs of endings, and has a work of separation of 1.61 J/m² for this one", "BaMg₂P₂ ends, before relaxing and in one cell of its face, in Mg, P at 0.8 Å, Ba at 2.9 Å", "Ni₂Ge ends, before relaxing and in one cell of its face, in NiGe, Ni₂Ge at 0.8 Å, Ni at 1.2 Å, NiGe at 2.3 Å"], "other_endings": ["in the same DFT with Ni₂Ge ending in NiGe, Ni₂ at 0.5 Å, NiGe at 1.1 Å, NiGe at 2.1 Å, which ranks 0.01 J/m² behind: electron barrier 0.50 eV, hole barrier 1.25 eV, dipole +1.75 eV and work of separation 1.64 J/m², with a bare work function of 4.88 eV for Ni₂Ge and Ni–P nearest across (its joined cell's furthest atom, of Ni, moved 1.46 Å; less sure, for a rearranged joined cell and a rearranged bare slab)", "another pair of endings ties with the first, in this ranking or in the potential's alone, so its values could have come first"], "bonding": "shortest distance across 2.23 Å (Ni–P, the film's atom first); contacts within 1.17 times their covalent radii and 0.7 Å of both atoms' shortest: Ni–P 4.6 per nm² at 2.23–2.32 Å, Ge–P 1.5 per nm² at 2.37 Å, Ni–Mg 16.8 per nm² at 2.50–2.98 Å, Ge–Mg 6.1 per nm² at 2.74–3.04 Å", "structure": {"cell_A": [[0.0, 7.534, 0.0], [-8.7, 0.0, 0.0], [0.0, 0.0, 48.0]], "symbols": "Mg P Ba P Mg Mg P Ba P Mg Mg P Ba P Mg Mg P Ba P Mg Mg P Ba P Mg Mg P Ba P Mg Mg P Ba P Mg Mg P Ba P Mg Mg P Ba P Mg Mg P Ba P Mg Mg P Ba P Mg Mg P Ba P Mg Ge Ni Ni Ni Ge Ni Ni Ge Ni Ni Ni Ge Ge Ni Ni Ni Ge Ni Ni Ge Ni Ni Ni Ge Ge Ni Ni Ni Ge Ni Ni Ge Ni Ni Ni Ge Ge Ni Ni Ni Ge Ni Ni Ge Ni Ni Ni Ge Ge Ni Ni Ni Ge Ni Ni Ge Ni Ni Ni Ge Ge Ni Ni Ni Ge Ni Ni Ge Ni Ni Ni Ge", "substrate_atoms": 60, "positions_from_the_learned_potential_A": [[-2.18, 1.26, 7.02], [-4.35, 2.51, 7.57], [-4.35, 0.0, 9.75], [-2.17, 1.26, 11.84], [-4.35, 2.51, 12.59], [-2.17, 1.26, 14.45], [-4.35, 2.51, 15.21], [-4.35, -0.0, 17.31], [-2.17, 1.26, 19.41], [-4.35, 2.51, 20.17], [-2.17, 1.26, 22.03], [-4.35, 2.51, 22.79], [-4.31, 0.01, 24.85], [-2.13, 1.32, 27.14], [-4.33, 2.58, 27.69], [-4.36, 5.02, 7.02], [-6.53, 6.28, 7.57], [-6.52, 3.77, 9.75], [-4.35, 5.02, 11.84], [-6.52, 6.28, 12.59], [-4.35, 5.02, 14.45], [-6.52, 6.28, 15.21], [-6.52, 3.77, 17.31], [-4.35, 5.02, 19.41], [-6.52, 6.28, 20.17], [-4.35, 5.02, 22.03], [-6.52, 6.28, 22.79], [-6.55, 3.76, 24.84], [-4.32, 5.06, 26.87], [-6.51, 6.18, 27.59], [-6.53, 1.26, 7.02], [-0.0, 2.51, 7.57], [-8.7, 0.0, 9.75], [-6.52, 1.26, 11.84], [-0.0, 2.51, 12.59], [-6.52, 1.26, 14.45], [-0.0, 2.51, 15.21], [0.0, 0.0, 17.31], [-6.52, 1.26, 19.41], [-0.0, 2.51, 20.17], [-6.52, 1.26, 22.03], [-0.0, 2.51, 22.79], [-0.05, 0.01, 24.89], [-6.5, 1.25, 26.86], [-0.06, 2.59, 28.07], [-0.01, 5.02, 7.02], [-2.18, 6.28, 7.57], [-2.17, 3.77, 9.75], [-0.0, 5.02, 11.84], [-2.17, 6.28, 12.59], [-0.0, 5.02, 14.45], [-2.17, 6.28, 15.21], [-2.17, 3.77, 17.31], [-0.0, 5.02, 19.41], [-2.17, 6.28, 20.17], [-0.0, 5.02, 22.03], [-2.17, 6.28, 22.79], [-2.16, 3.75, 24.89], [-0.04, 4.99, 26.93], [-2.15, 6.34, 27.79], [-0.24, 2.24, 40.98], [-1.93, 0.35, 40.58], [-6.63, 2.24, 40.23], [-4.61, 0.35, 40.29], [-3.35, 2.24, 40.45], [-8.35, 0.35, 39.74], [-1.42, 2.24, 38.87], [-6.27, 0.35, 38.72], [-4.85, 2.24, 38.48], [-3.05, 0.36, 38.33], [-7.67, 2.24, 37.92], [-0.7, 0.36, 37.66], [-3.17, 2.24, 36.88], [-4.94, 0.36, 36.63], [-0.82, 2.24, 36.17], [-7.59, 0.35, 36.16], [-6.23, 2.24, 35.96], [-2.52, 0.36, 35.66], [-4.22, 2.25, 34.75], [-0.5, 0.35, 34.36], [-7.82, 2.23, 34.27], [-5.93, 0.39, 34.26], [-1.77, 2.22, 33.79], [-3.52, 0.38, 33.52], [-6.11, 2.33, 32.69], [-7.78, 0.38, 32.41], [-3.39, 2.25, 31.98], [-1.72, 0.14, 32.02], [-0.89, 2.16, 31.36], [-5.23, 0.45, 31.82], [-7.42, 2.33, 30.7], [-4.0, 7.33, 30.0], [-2.41, 1.43, 29.46], [-0.14, 0.3, 29.96], [-4.94, 2.21, 30.12], [-6.65, 0.85, 29.17], [-0.24, 6.0, 40.98], [-1.93, 4.12, 40.58], [-6.63, 6.01, 40.23], [-4.61, 4.12, 40.29], [-3.35, 6.0, 40.45], [-8.35, 4.12, 39.74], [-1.42, 6.01, 38.87], [-6.27, 4.12, 38.72], [-4.85, 6.0, 38.48], [-3.05, 4.12, 38.33], [-7.67, 6.0, 37.92], [-0.7, 4.12, 37.66], [-3.17, 6.01, 36.88], [-4.94, 4.12, 36.63], [-0.82, 6.01, 36.17], [-7.59, 4.12, 36.16], [-6.23, 6.0, 35.96], [-2.52, 4.12, 35.66], [-4.22, 6.02, 34.75], [-0.5, 4.11, 34.39], [-7.84, 6.0, 34.24], [-5.89, 4.13, 34.22], [-1.87, 6.0, 33.91], [-3.54, 4.1, 33.5], [-6.09, 6.03, 32.73], [-7.78, 4.14, 32.44], [-3.66, 6.02, 32.11], [-1.63, 4.25, 32.11], [-0.13, 5.98, 31.41], [-5.2, 4.17, 31.59], [-6.53, 6.38, 30.39], [-2.95, 3.7, 30.13], [-2.13, 5.9, 30.24], [-8.5, 5.34, 29.09], [-4.5, 5.12, 29.16], [-6.56, 4.14, 29.65]], "relaxed_positions_A": [[-2.18, 1.26, 7.02], [-4.35, 2.51, 7.57], [-4.35, 0.0, 9.75], [-2.17, 1.26, 11.84], [-4.35, 2.51, 12.59], [-2.17, 1.26, 14.45], [-4.35, 2.51, 15.21], [-4.35, 0.0, 17.31], [-2.17, 1.26, 19.41], [-4.35, 2.51, 20.17], [-2.17, 1.26, 22.03], [-4.35, 2.51, 22.79], [-4.31, 0.01, 24.87], [-2.16, 1.32, 27.18], [-4.34, 2.57, 27.71], [-4.36, 5.02, 7.02], [-6.53, 6.28, 7.57], [-6.52, 3.77, 9.75], [-4.35, 5.02, 11.84], [-6.52, 6.28, 12.59], [-4.35, 5.02, 14.45], [-6.52, 6.28, 15.21], [-6.52, 3.77, 17.31], [-4.35, 5.02, 19.41], [-6.52, 6.28, 20.17], [-4.35, 5.02, 22.03], [-6.52, 6.28, 22.79], [-6.54, 3.76, 24.86], [-4.32, 5.07, 26.92], [-6.52, 6.18, 27.63], [-6.53, 1.26, 7.02], [-0.0, 2.51, 7.57], [-8.7, 0.0, 9.75], [-6.52, 1.26, 11.84], [0.0, 2.51, 12.59], [-6.52, 1.26, 14.45], [0.0, 2.51, 15.21], [0.0, 0.0, 17.31], [-6.52, 1.26, 19.41], [0.0, 2.51, 20.17], [-6.52, 1.26, 22.03], [0.0, 2.51, 22.79], [-0.05, 0.0, 24.91], [-6.52, 1.25, 26.89], [-0.09, 2.6, 28.12], [-0.01, 5.02, 7.02], [-2.18, 6.28, 7.57], [-2.17, 3.77, 9.75], [0.0, 5.02, 11.84], [-2.17, 6.28, 12.59], [0.0, 5.02, 14.45], [-2.17, 6.28, 15.21], [-2.17, 3.77, 17.31], [0.0, 5.02, 19.41], [-2.17, 6.28, 20.17], [0.0, 5.02, 22.03], [-2.17, 6.28, 22.79], [-2.16, 3.75, 24.91], [-0.03, 5.0, 26.95], [-2.12, 6.32, 27.82], [-0.24, 2.25, 41.04], [-1.92, 0.37, 40.63], [-6.63, 2.25, 40.29], [-4.61, 0.36, 40.35], [-3.34, 2.25, 40.5], [-8.34, 0.37, 39.8], [-1.41, 2.25, 38.93], [-6.27, 0.37, 38.78], [-4.85, 2.25, 38.54], [-3.04, 0.37, 38.38], [-7.66, 2.25, 37.98], [-0.7, 0.37, 37.72], [-3.17, 2.25, 36.94], [-4.93, 0.37, 36.68], [-0.81, 2.25, 36.23], [-7.58, 0.37, 36.22], [-6.22, 2.25, 36.02], [-2.51, 0.37, 35.71], [-4.21, 2.26, 34.8], [-0.49, 0.36, 34.42], [-7.82, 2.25, 34.32], [-5.9, 0.4, 34.3], [-1.76, 2.24, 33.83], [-3.52, 0.4, 33.57], [-6.12, 2.34, 32.74], [-7.78, 0.39, 32.48], [-3.41, 2.27, 32.02], [-1.74, 0.15, 32.05], [-0.88, 2.18, 31.42], [-5.22, 0.46, 31.85], [-7.41, 2.34, 30.75], [-4.0, 7.36, 30.03], [-2.38, 1.42, 29.49], [-0.09, 0.34, 30.03], [-4.94, 2.23, 30.15], [-6.62, 0.88, 29.22], [-0.24, 6.02, 41.04], [-1.92, 4.14, 40.63], [-6.63, 6.02, 40.29], [-4.61, 4.13, 40.35], [-3.34, 6.02, 40.5], [-8.34, 4.14, 39.8], [-1.41, 6.02, 38.93], [-6.27, 4.13, 38.78], [-4.85, 6.02, 38.54], [-3.04, 4.14, 38.38], [-7.66, 6.02, 37.98], [-0.7, 4.14, 37.72], [-3.17, 6.02, 36.94], [-4.93, 4.14, 36.68], [-0.81, 6.02, 36.23], [-7.58, 4.13, 36.22], [-6.22, 6.02, 36.02], [-2.51, 4.14, 35.71], [-4.21, 6.03, 34.8], [-0.49, 4.13, 34.44], [-7.83, 6.01, 34.29], [-5.87, 4.15, 34.26], [-1.84, 6.02, 33.94], [-3.53, 4.11, 33.55], [-6.09, 6.04, 32.78], [-7.78, 4.16, 32.49], [-3.68, 6.05, 32.16], [-1.64, 4.26, 32.14], [-0.13, 5.99, 31.46], [-5.18, 4.19, 31.64], [-6.54, 6.4, 30.44], [-2.96, 3.71, 30.17], [-2.13, 5.93, 30.29], [-8.49, 5.35, 29.14], [-4.5, 5.14, 29.19], [-6.56, 4.17, 29.74]], "largest_force_eV_per_A": 0.075}, "notes_on_the_results": {"warnings": ["The joined cell has rearranged, moving an atom of Ni in Ni₂Ge by 1.6 Å, and another search could end elsewhere."]}, "run_times": ["structure search with the learned potential PET-MAD and D3 (132 atoms): 284 s on 16 vCPUs (AMD EPYC).", "r²SCAN+rVV10 potentials and edges of a bulk crystal in our DFT code (5 atoms): 4 s on 16 vCPUs (AMD EPYC).", "HSE06 band edges of a bulk crystal in our DFT code (5 atoms): 8 s on 16 vCPUs (AMD EPYC).", "r²SCAN+rVV10 relaxation of a slab in our DFT code, 5 runs (60 to 132 atoms): 56 to 496 s each on 16 vCPUs (AMD EPYC, Intel Xeon).", "r²SCAN+rVV10 single point of a slab in our DFT code, 5 runs (60 to 132 atoms): 105 to 490 s each on 16 vCPUs (Intel Xeon)."]}